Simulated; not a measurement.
{"formula": "Ca6Au2Sn7", "space_group": "C2/m", "property": "plasma frequency and Fermi velocity", "method": {"name": "r²SCAN", "program": "The DFT code and BoltzTraP2 26.3.1", "known_error": "In our tests on 28 metals, its plasma frequencies missed the measured ones by 13% in the median and were mostly too high, most of all in the magnets Fe and FeSn, at 1.7 and 2.6 times the measured."}, "notes": ["BoltzTraP2 interpolated the bands from 7723 irreducible k-points. The sums over the Fermi surface are at 300 K, without spin–orbit coupling. The plasma frequency is Drude's, unscreened. All electrons are taken to have one mean free path λ, which isn't calculated. Correlations that make electrons heavier are left out."], "structure": {"cell": {"a": 14.525, "b": 4.599, "c": 12.551, "beta": 94.37}, "sites": [["Ca", "4i", 0.1968, 0, 0.7926], ["Ca", "4i", 0.3663, 0, 0.4952], ["Ca", "4i", 0.4587, 0, 0.7966], ["Au", "4i", 0.1759, 0, 0.1174], ["Sn", "2a", 0, 0, 0], ["Sn", "4i", 0.01, 0, 0.6176], ["Sn", "4i", 0.1823, 0, 0.3353], ["Sn", "4i", 0.3484, 0, 0.0235]], "relaxed_in": "r²SCAN", "starting_structure": "a guess, made by putting other elements into another crystal's structure, and relaxing or resizing it with learned potentials"}, "values": {"plasma_frequency_eV": 3.56, "rms_fermi_velocity_1e5_m_per_s": 7.13, "resistivity_times_mean_free_path_1e-16_ohm_m2": 29.9, "lowest_plasma_frequency_eV": 1.05, "highest_plasma_frequency_eV": 4.46, "resistivity_times_mean_free_path_along_best_axis_1e-16_ohm_m2": 17.6, "resistivity_times_mean_free_path_along_worst_axis_1e-16_ohm_m2": 223}, "ground_state": {"method": "r²SCAN", "program": "dft", "energy_above_hull_meV_per_atom": 35, "magnetic_order": "none"}, "notes_on_the_results": {"notes": ["The plasma frequency is 4.46 eV along b, 4.12 along a and 1.05 normal to the ab plane, with a root mean square of 3.56. On their own k-mesh, these sums have 0.27 states per eV and atom at the Fermi level.", "The resistivity times λ is 17.6 × 10⁻¹⁶ Ω m² along b, 25.6 at 2° from a and 223 at 2° from the normal to the ab plane, with a harmonic mean of 29.9."]}, "run_times": {"this_property": ["r²SCAN single point with band energies, 17 runs (15 atoms, 108 k-points): from 22 s (bands at 58 k-points) to 2.3 min (bands at 1,287 k-points) on 16 vCPUs (AMD EPYC), summing to 20 min.", "BoltzTraP2, band interpolation and Boltzmann transport, 5 runs (15 atoms, 7 bands): from 5 s (157 irreducible k-points) to 34 s (2,737 irreducible k-points) on 4 vCPUs (Intel Xeon), summing to 58 s.", "BoltzTraP2, band interpolation and Boltzmann transport (15 atoms, 7 bands, 7,723 irreducible k-points): 2.6 min on 32 vCPUs (AMD EPYC).", "Together these used 6.8 vCPU-hours."]}}